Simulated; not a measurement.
{"material": "P-3m1 MgAl₂C₂(10-11) on F-43m AlP(110)", "family": "junctions of semiconductors and insulators", "design": {"substrate": "AlP", "film": "MgAl2C2", "fit": 1}, "method": "One abrupt interface between two stoichiometric slabs in vacuum, at 0 K, with the film strained to the substrate. Indices are on the axes of each space group's standard setting. Each crystal was relaxed beforehand in r²SCAN+rVV10 in VASP. The learned potential PET-MAD ranked its faces and endings, and with D3 chose the arrangement, and but for magnetic metals and some other magnets set the film's thinning and inner displacements and each slab's far face, which DFT holds as they are. r²SCAN+rVV10 in our DFT code (PAW, 480 eV, dipole correction) relaxed up to 6 Å on each side of the interface, and the same atoms of each slab alone, for up to three pairs of endings. The values are those of the pair with the highest work of separation less the cost of its two cuts, which is the potential's less what the bare slabs gain in DFT. Band edges are those of the unstrained bulk crystals in HSE06, plus any spin–orbit shift from r²SCAN in VASP, lined up by the atoms' potentials in each slab's middle, and followed to the interface along any field there.", "check_against_measurements": {"summary": "The valence offsets were compared with published measurements on 103 pairs, whatever face was measured, and the conduction offsets on 40, many of them derived from measured gaps. They were 0.91 and 0.93 eV off (root mean square). Half of the valence offsets were within 0.38 eV, but 19 missed by over 1 eV, and the worst by 3.9 eV. Sorted afterwards, those with a face that is said to be made neutral by a partly filled plane, or with a warning of a field, did no better than predicting no change, and those with a gap of over 6 eV were about 1.2 eV off. The work and the dipole are unchecked. About a fifth of the library was added after this comparison: most of its magnets, ordered alloys and semimetals, every crystal of over 24 atoms, and those with Pr, Nd or a noble gas.", "properties": {"valence offset": {"bar": "missed, with a mean error in a change of 0.92 eV, against a bar of 0.35 and 1.76 for predicting no change", "least_change_taken_as_resolved": "0.95 eV"}, "conduction offset": {"bar": "missed, with a mean error in a change of 0.70 eV, against a bar of 0.35 and 1.42 for predicting no change", "least_change_taken_as_resolved": "0.95 eV"}}}, "known_limit": "Our DFT code often warns that a k-mesh, which is shifted off Γ, lacks the crystal's symmetry. For 107 bulk crystals with that warning, the HSE06 gaps were within 0.1 eV of VASP's. Its effect on the slabs is untested.", "warnings": ["Nothing tests how far the two crystals would react in time, or whether this interface could be grown. Other faces, endings or oxygen contents can give very different values."], "substrate": {"formula": "AlP", "space_group": "F-43m", "lattice_lengths_A": [5.464, 5.464, 5.464], "face": "(110)", "cells_in_the_ending": 1, "outer_planes_before_relaxing": "AlP, AlP at 1.9 Å", "on_the_relaxed_bare_face": "each element's outermost atom lies at a depth of 0.0 Å for P and 0.6 Å for Al", "hse06_gap_eV": 2.27, "r2scan_rvv10_gap_without_spin_orbit_coupling_eV": 1.86, "spin_orbit_coupling_included": false, "bare_ionisation_energy_eV": 6.28, "bare_electron_affinity_eV": 4.02}, "film": {"formula": "MgAl2C2", "space_group": "P-3m1", "lattice_lengths_A": [3.366, 3.366, 5.76], "face": "(10-11)", "cells_in_the_ending": 1, "outer_planes_before_relaxing": "Al, MgC at 0.7 Å, C at 1.0 Å, Al at 1.6 Å", "on_the_relaxed_bare_face": "each element's outermost atom lies at a depth of 0.0 Å for Al, 0.5 Å for C and 0.5 Å for Mg", "note": "The lattice lengths are the unstrained crystal's, and the bare levels the strained film's.", "hse06_gap_eV": 2.53, "r2scan_rvv10_gap_without_spin_orbit_coupling_eV": 2.13, "spin_orbit_coupling_included": false, "bare_ionisation_energy_eV": 3.94, "bare_electron_affinity_eV": 1.42}, "fit": "5 cells of MgAl₂C₂(10-11) on 5 of AlP(110), with [11-2-3] along [1-1-2], in 105.5 Å² and 275 atoms; the film is strained by +0.4% and −3.3% in the plane and +1.7% along its normal", "values": {"valence_offset_eV": 0.86, "conduction_offset_eV": 1.12, "work_of_separation_J_per_m2": 0.87, "shortest_distance_across_A": 2.07, "interface_dipole_eV": -1.48, "alignment": "staggered (type II), with the lower conduction edge in AlP and the higher valence edge in MgAl₂C₂"}, "standard_errors": {}, "definitions": {"valence_offset_eV": "The film's valence edge less the substrate's.", "conduction_offset_eV": "The film's conduction edge less the substrate's.", "work_of_separation_J_per_m2": "The energy to part the interface into two relaxed slabs, with the film still strained.", "shortest_distance_across_A": "The shortest distance between an atom of the substrate and one of the film.", "interface_dipole_eV": "How far joining raises the film's levels against the substrate's, from where a common vacuum level puts them."}, "search": ["the learned potential PET-MAD, with D3's dispersion, relaxed 32 placings, and has a work of separation of 0.88 J/m² for this one", "AlP ends, before relaxing and in one cell of its face, in AlP, AlP at 1.9 Å", "MgAl₂C₂ ends, before relaxing and in one cell of its face, in Al, MgC at 0.7 Å, C at 1.0 Å, Al at 1.6 Å"], "other_endings": [], "bonding": "shortest distance across 2.07 Å (C–Al, the film's atom first); contacts within 1.17 times their covalent radii and 0.7 Å of both atoms' shortest: C–Al 2.8 per nm² at 2.07–2.20 Å, Al–P 2.8 per nm² at 2.32–2.43 Å, Mg–P 0.9 per nm² at 2.57 Å, Al–Al 1.9 per nm² at 2.73–2.78 Å", "structure": {"cell_A": [[3.863, 5.464, 0.0], [-11.59, 10.927, 0.0], [0.0, 0.0, 50.4]], "symbols": "Al P Al P Al P Al P Al P Al P Al P Al P Al P Al P Al P Al P Al P Al P Al P Al P Al P Al P Al P Al P Al P Al P Al P Al P Al P Al P Al P Al P Al P Al P Al P Al P Al P Al P Al P Al P Al P Al P Al P Al P Al P Al P Al P Al P Al P Al P Al P Al P Al P Al P Al C Mg C Al Al C Mg C Al Al C Mg C Al Al C Mg C Al Al C Mg C Al Al C Mg C Al Al C Mg C Al Al C Mg C Al Al C Mg C Al Al C Mg C Al Al C Mg C Al Al C Mg C Al Al C Mg C Al Al C Mg C Al Al C Mg C Al Al C Mg C Al Al C Mg C Al Al C Mg C Al Al C Mg C Al Al C Mg C Al Al C Mg C Al Al C Mg C Al Al C Mg C Al Al C Mg C Al Al C Mg C Al Al C Mg C Al Al C Mg C Al Al C Mg C Al Al C Mg C Al Al C Mg C Al Al C Mg C Al Al C Mg C Al Al C Mg C Al Al C Mg C Al Al C Mg C Al", "substrate_atoms": 100, "positions_from_the_learned_potential_A": [[-5.8, 13.25, 7.38], [-7.73, 12.15, 6.77], [-7.73, 10.93, 8.79], [-9.66, 9.56, 8.89], [-5.79, 13.64, 10.82], [-7.73, 12.27, 10.78], [-7.73, 10.93, 12.73], [-9.66, 9.56, 12.73], [-5.8, 13.66, 14.66], [-7.73, 12.29, 14.66], [-7.73, 10.93, 16.59], [-9.66, 9.56, 16.59], [-5.8, 13.66, 18.53], [-7.73, 12.29, 18.53], [-7.74, 10.96, 20.43], [-9.66, 9.58, 20.45], [-5.77, 13.73, 22.4], [-7.78, 12.43, 22.33], [-7.75, 10.61, 23.72], [-9.61, 9.42, 24.47], [-1.94, 7.79, 7.38], [-3.87, 6.69, 6.77], [-3.86, 5.47, 8.79], [-1.93, 9.56, 8.89], [-1.93, 8.18, 10.82], [-3.86, 6.81, 10.78], [-3.86, 5.46, 12.73], [-1.93, 9.56, 12.73], [-1.93, 8.2, 14.66], [-3.86, 6.83, 14.66], [-3.86, 5.46, 16.59], [-1.93, 9.56, 16.59], [-1.93, 8.2, 18.53], [-3.86, 6.83, 18.53], [-3.83, 5.41, 20.36], [-1.93, 9.59, 20.39], [-1.86, 8.09, 22.17], [-3.86, 6.89, 22.2], [-3.86, 5.19, 23.7], [-1.95, 9.49, 23.98], [-5.8, 7.79, 7.38], [-3.87, 12.15, 6.77], [-3.86, 10.93, 8.79], [-5.8, 9.56, 8.89], [-5.79, 8.18, 10.82], [-3.86, 12.27, 10.78], [-3.86, 10.93, 12.73], [-5.8, 9.56, 12.73], [-5.8, 8.2, 14.66], [-3.86, 12.29, 14.66], [-3.86, 10.93, 16.59], [-5.8, 9.56, 16.59], [-5.8, 8.2, 18.53], [-3.86, 12.29, 18.53], [-3.86, 10.97, 20.51], [-5.8, 9.61, 20.42], [-5.79, 8.19, 22.27], [-3.84, 12.35, 22.51], [-3.71, 10.89, 24.47], [-5.7, 9.63, 24.08], [-9.66, 13.25, 7.38], [-0.0, 1.22, 6.77], [-0.0, 0.0, 8.79], [1.93, 4.1, 8.89], [-9.66, 13.64, 10.82], [0.0, 1.34, 10.78], [0.0, 0.0, 12.73], [1.93, 4.1, 12.73], [-9.66, 13.66, 14.66], [0.0, 1.37, 14.66], [0.0, 0.0, 16.59], [1.93, 4.1, 16.59], [-9.66, 13.66, 18.53], [0.0, 1.37, 18.53], [3.83, 5.47, 20.53], [1.9, 4.07, 20.46], [1.75, 2.68, 22.38], [-0.05, 1.19, 22.63], [-7.91, 15.94, 24.73], [1.68, 3.93, 24.31], [-1.94, 2.33, 7.38], [-0.0, 6.69, 6.77], [-0.0, 5.47, 8.79], [-1.93, 4.1, 8.89], [-1.93, 2.72, 10.82], [0.0, 6.81, 10.78], [-0.0, 5.46, 12.73], [-1.93, 4.1, 12.73], [-1.93, 2.73, 14.66], [0.0, 6.83, 14.66], [-0.0, 5.46, 16.59], [-1.93, 4.1, 16.59], [-1.93, 2.73, 18.53], [-0.0, 6.83, 18.53], [0.02, 5.47, 20.5], [-1.9, 4.07, 20.47], [-1.87, 2.68, 22.39], [0.04, 6.8, 22.51], [0.1, 5.63, 24.68], [-1.92, 4.19, 24.25], [-5.05, 10.52, 43.63], [-3.82, 9.09, 43.17], [-6.1, 7.87, 43.11], [-4.41, 12.29, 42.85], [-3.13, 11.03, 42.08], [-4.01, 8.7, 41.21], [-5.84, 8.45, 40.47], [-4.98, 6.23, 40.28], [-3.33, 10.58, 40.15], [-5.17, 10.29, 39.49], [-6.03, 8.06, 38.51], [-4.78, 6.7, 37.82], [-3.13, 11.03, 37.68], [-5.35, 9.9, 37.54], [-4.1, 8.54, 36.84], [-4.95, 6.29, 35.87], [-2.93, 11.48, 35.17], [-5.15, 10.36, 35.03], [-4.28, 8.13, 34.89], [-6.12, 7.86, 34.19], [-3.11, 11.07, 33.22], [-4.95, 10.81, 32.53], [-4.08, 8.58, 32.39], [-6.29, 7.45, 32.25], [-4.27, 12.66, 31.54], [-5.11, 10.41, 30.57], [-3.85, 9.06, 29.86], [-6.08, 7.89, 29.74], [-4.47, 12.22, 29.61], [-3.23, 10.93, 28.8], [-4.09, 8.55, 27.96], [-5.94, 8.32, 27.42], [-4.25, 12.86, 27.01], [-3.47, 10.58, 26.68], [-5.44, 9.99, 26.36], [-1.96, 9.43, 43.63], [-0.73, 8.0, 43.17], [-3.01, 6.78, 43.11], [-5.19, 5.74, 42.85], [-3.9, 4.47, 42.08], [-0.92, 7.6, 41.21], [-2.75, 7.36, 40.47], [-1.89, 5.14, 40.28], [-4.1, 4.02, 40.15], [-2.08, 9.2, 39.49], [-2.94, 6.97, 38.51], [-1.69, 5.61, 37.82], [-3.9, 4.48, 37.68], [-2.26, 8.81, 37.54], [-1.01, 7.45, 36.84], [-1.86, 5.2, 35.87], [-3.7, 4.93, 35.17], [-2.06, 9.26, 35.03], [-1.18, 7.04, 34.89], [-3.03, 6.77, 34.19], [-3.88, 4.52, 33.22], [-1.86, 9.71, 32.53], [-0.99, 7.49, 32.39], [-3.2, 6.36, 32.25], [-5.04, 6.1, 31.53], [-2.01, 9.33, 30.53], [-0.74, 7.93, 29.82], [-2.88, 6.85, 29.67], [-5.25, 5.68, 29.58], [-3.95, 4.37, 28.88], [-0.86, 7.58, 27.77], [-2.76, 7.34, 27.21], [-4.99, 6.26, 27.04], [-4.15, 3.99, 26.98], [-2.14, 9.09, 26.25], [-2.73, 2.88, 43.63], [-1.5, 1.45, 43.17], [0.08, 5.69, 43.11], [-2.1, 4.64, 42.85], [-0.81, 3.38, 42.08], [2.17, 6.51, 41.21], [0.34, 6.27, 40.47], [1.2, 4.05, 40.28], [-1.01, 2.93, 40.15], [1.01, 8.11, 39.49], [0.15, 5.88, 38.51], [1.4, 4.51, 37.82], [-0.81, 3.39, 37.68], [0.83, 7.72, 37.54], [2.08, 6.36, 36.84], [1.23, 4.1, 35.87], [-0.61, 3.84, 35.17], [-2.83, 2.71, 35.03], [1.91, 5.95, 34.89], [0.07, 5.68, 34.19], [-0.79, 3.42, 33.22], [-2.63, 3.16, 32.53], [2.11, 6.4, 32.39], [-0.11, 5.27, 32.25], [-1.96, 5.01, 31.56], [-2.77, 2.77, 30.53], [2.29, 6.85, 29.77], [0.12, 5.76, 29.88], [-2.11, 4.64, 29.62], [-0.83, 3.35, 28.84], [2.15, 6.57, 27.69], [0.35, 6.35, 26.63], [-2.01, 5.24, 26.9], [-1.02, 2.93, 26.97], [-2.81, 2.84, 26.07], [0.36, 1.78, 43.63], [-10.0, 11.28, 43.17], [3.17, 4.59, 43.11], [0.99, 3.55, 42.85], [-9.31, 13.21, 42.08], [-10.19, 10.88, 41.21], [3.43, 5.17, 40.47], [-7.3, 13.88, 40.28], [-9.51, 12.76, 40.15], [0.24, 1.55, 39.49], [3.25, 4.78, 38.51], [-7.09, 14.35, 37.82], [-9.31, 13.22, 37.68], [0.06, 1.16, 37.54], [-10.28, 10.73, 36.84], [-7.27, 13.94, 35.87], [-9.11, 13.67, 35.17], [0.26, 1.61, 35.03], [-10.46, 10.32, 34.89], [3.16, 4.59, 34.19], [-9.29, 13.26, 33.22], [0.46, 2.06, 32.53], [-10.26, 10.77, 32.39], [-8.61, 15.1, 32.25], [1.13, 3.89, 31.58], [0.25, 1.69, 30.54], [-10.12, 11.24, 29.93], [3.13, 4.67, 29.89], [0.99, 3.57, 29.61], [-9.35, 13.14, 28.89], [-10.3, 10.85, 27.97], [3.49, 5.3, 26.83], [1.42, 4.09, 26.84], [-9.47, 12.68, 27.0], [0.34, 1.72, 26.29], [-8.14, 11.62, 43.63], [-6.91, 10.19, 43.17], [-9.19, 8.96, 43.11], [-7.5, 13.38, 42.85], [-6.22, 12.12, 42.08], [-7.1, 9.79, 41.21], [-8.93, 9.54, 40.47], [-4.2, 12.79, 40.28], [-6.42, 11.67, 40.15], [-8.26, 11.39, 39.49], [-9.12, 9.15, 38.51], [-7.87, 7.79, 37.82], [-6.22, 12.13, 37.68], [-8.44, 11.0, 37.54], [-7.19, 9.64, 36.84], [-4.18, 12.85, 35.87], [-6.02, 12.58, 35.17], [-8.24, 11.45, 35.03], [-7.37, 9.23, 34.89], [-9.21, 8.96, 34.19], [-6.2, 12.17, 33.22], [-8.04, 11.9, 32.53], [-7.17, 9.68, 32.39], [-5.52, 14.01, 32.25], [-7.36, 13.73, 31.57], [-8.25, 11.5, 30.58], [-6.97, 10.14, 30.01], [-9.26, 9.02, 29.75], [-7.55, 13.35, 29.65], [-6.31, 12.0, 28.91], [-7.19, 9.67, 28.12], [-9.03, 9.45, 27.5], [-7.16, 13.79, 26.91], [-6.54, 11.49, 27.0], [-8.39, 11.13, 26.45]], "relaxed_positions_A": [[-5.8, 13.25, 7.38], [-7.73, 12.15, 6.77], [-7.73, 10.93, 8.79], [-9.66, 9.56, 8.89], [-5.79, 13.64, 10.82], [-7.73, 12.27, 10.78], [-7.73, 10.93, 12.73], [-9.66, 9.56, 12.73], [-5.8, 13.66, 14.66], [-7.73, 12.29, 14.66], [-7.73, 10.93, 16.59], [-9.66, 9.56, 16.59], [-5.8, 13.66, 18.53], [-7.73, 12.29, 18.53], [-7.75, 10.95, 20.44], [-9.67, 9.57, 20.44], [-5.78, 13.71, 22.39], [-7.79, 12.41, 22.34], [-7.75, 10.63, 23.78], [-9.63, 9.4, 24.45], [-1.94, 7.79, 7.38], [-3.87, 6.69, 6.77], [-3.86, 5.47, 8.79], [-1.93, 9.56, 8.89], [-1.93, 8.18, 10.82], [-3.86, 6.81, 10.78], [-3.86, 5.46, 12.73], [-1.93, 9.56, 12.73], [-1.93, 8.2, 14.66], [-3.86, 6.83, 14.66], [-3.86, 5.46, 16.59], [-1.93, 9.56, 16.59], [-1.93, 8.2, 18.53], [-3.86, 6.83, 18.53], [-3.83, 5.41, 20.38], [-1.94, 9.59, 20.38], [-1.85, 8.1, 22.18], [-3.86, 6.89, 22.23], [-3.85, 5.22, 23.79], [-1.92, 9.5, 23.99], [-5.8, 7.79, 7.38], [-3.87, 12.15, 6.77], [-3.86, 10.93, 8.79], [-5.8, 9.56, 8.89], [-5.79, 8.18, 10.82], [-3.86, 12.27, 10.78], [-3.86, 10.93, 12.73], [-5.8, 9.56, 12.73], [-5.8, 8.2, 14.66], [-3.86, 12.29, 14.66], [-3.86, 10.93, 16.59], [-5.8, 9.56, 16.59], [-5.8, 8.2, 18.53], [-3.86, 12.29, 18.53], [-3.86, 10.98, 20.52], [-5.8, 9.61, 20.41], [-5.79, 8.2, 22.28], [-3.84, 12.33, 22.52], [-3.69, 10.9, 24.49], [-5.69, 9.65, 24.08], [-9.66, 13.25, 7.38], [-0.0, 1.22, 6.77], [-0.0, 0.0, 8.79], [1.93, 4.1, 8.89], [-9.66, 13.64, 10.82], [0.0, 1.34, 10.78], [0.0, 0.0, 12.73], [1.93, 4.1, 12.73], [-9.66, 13.66, 14.66], [0.0, 1.37, 14.66], [0.0, 0.0, 16.59], [1.93, 4.1, 16.59], [-9.66, 13.66, 18.53], [0.0, 1.37, 18.53], [3.82, 5.46, 20.55], [1.9, 4.06, 20.47], [1.74, 2.68, 22.4], [-0.06, 1.18, 22.65], [-7.91, 15.92, 24.75], [1.68, 3.94, 24.32], [-1.94, 2.33, 7.38], [-0.0, 6.69, 6.77], [-0.0, 5.47, 8.79], [-1.93, 4.1, 8.89], [-1.93, 2.72, 10.82], [0.0, 6.81, 10.78], [0.0, 5.46, 12.73], [-1.93, 4.1, 12.73], [-1.93, 2.73, 14.66], [0.0, 6.83, 14.66], [0.0, 5.46, 16.59], [-1.93, 4.1, 16.59], [-1.93, 2.73, 18.53], [0.0, 6.83, 18.53], [0.02, 5.47, 20.51], [-1.9, 4.06, 20.47], [-1.88, 2.68, 22.41], [0.04, 6.79, 22.53], [0.09, 5.62, 24.72], [-1.91, 4.18, 24.26], [-5.05, 10.53, 43.66], [-3.82, 9.1, 43.2], [-6.1, 7.88, 43.14], [-4.41, 12.3, 42.88], [-3.12, 11.03, 42.11], [-4.01, 8.7, 41.24], [-5.84, 8.46, 40.5], [-4.98, 6.24, 40.31], [-3.33, 10.58, 40.18], [-5.17, 10.3, 39.52], [-6.03, 8.07, 38.54], [-4.78, 6.71, 37.85], [-3.13, 11.04, 37.7], [-5.35, 9.91, 37.56], [-4.1, 8.55, 36.87], [-4.95, 6.3, 35.9], [-2.93, 11.49, 35.2], [-5.15, 10.36, 35.06], [-4.27, 8.14, 34.92], [-6.12, 7.87, 34.22], [-3.11, 11.08, 33.25], [-4.95, 10.81, 32.56], [-4.08, 8.59, 32.41], [-6.29, 7.46, 32.27], [-4.27, 12.66, 31.57], [-5.11, 10.42, 30.61], [-3.84, 9.08, 29.87], [-6.1, 7.89, 29.77], [-4.46, 12.24, 29.63], [-3.23, 10.92, 28.83], [-4.1, 8.54, 28.0], [-5.94, 8.32, 27.45], [-4.23, 12.87, 27.05], [-3.47, 10.6, 26.66], [-5.44, 9.98, 26.38], [-1.95, 9.44, 43.66], [-0.73, 8.01, 43.2], [-3.01, 6.78, 43.14], [-5.19, 5.74, 42.88], [-3.9, 4.48, 42.11], [-0.92, 7.61, 41.24], [-2.75, 7.36, 40.5], [-1.89, 5.15, 40.31], [-4.1, 4.03, 40.18], [-2.08, 9.21, 39.52], [-2.94, 6.97, 38.54], [-1.69, 5.61, 37.85], [-3.9, 4.48, 37.7], [-2.26, 8.82, 37.56], [-1.01, 7.46, 36.87], [-1.86, 5.2, 35.9], [-3.7, 4.93, 35.2], [-2.06, 9.27, 35.06], [-1.18, 7.05, 34.92], [-3.03, 6.78, 34.22], [-3.88, 4.52, 33.25], [-1.86, 9.72, 32.56], [-0.99, 7.5, 32.41], [-3.2, 6.37, 32.27], [-5.04, 6.11, 31.56], [-2.01, 9.33, 30.56], [-0.73, 7.94, 29.83], [-2.88, 6.85, 29.71], [-5.25, 5.68, 29.61], [-3.95, 4.38, 28.9], [-0.87, 7.6, 27.79], [-2.76, 7.35, 27.23], [-4.99, 6.26, 27.06], [-4.16, 4.01, 26.99], [-2.14, 9.1, 26.27], [-2.73, 2.88, 43.66], [-1.5, 1.45, 43.2], [0.08, 5.69, 43.14], [-2.1, 4.65, 42.88], [-0.81, 3.38, 42.11], [2.17, 6.52, 41.24], [0.34, 6.27, 40.5], [1.2, 4.05, 40.31], [-1.01, 2.94, 40.18], [1.01, 8.11, 39.52], [0.16, 5.88, 38.54], [1.41, 4.52, 37.85], [-0.81, 3.39, 37.7], [0.83, 7.73, 37.56], [2.08, 6.36, 36.87], [1.23, 4.11, 35.9], [-0.61, 3.84, 35.2], [-2.83, 2.71, 35.06], [1.91, 5.95, 34.92], [0.07, 5.68, 34.22], [-0.79, 3.43, 33.25], [-2.63, 3.16, 32.56], [2.11, 6.4, 32.41], [-0.11, 5.27, 32.27], [-1.96, 5.01, 31.59], [-2.77, 2.78, 30.55], [2.29, 6.85, 29.78], [0.13, 5.77, 29.91], [-2.11, 4.64, 29.64], [-0.83, 3.35, 28.87], [2.15, 6.59, 27.7], [0.35, 6.37, 26.63], [-2.0, 5.26, 26.97], [-1.03, 2.95, 26.99], [-2.81, 2.86, 26.09], [0.36, 1.79, 43.66], [-10.0, 11.29, 43.2], [3.17, 4.6, 43.14], [1.0, 3.56, 42.88], [-9.31, 13.22, 42.11], [-10.19, 10.89, 41.24], [3.43, 5.18, 40.5], [-7.29, 13.89, 40.31], [-9.51, 12.77, 40.18], [0.24, 1.56, 39.52], [3.25, 4.79, 38.54], [-7.09, 14.36, 37.85], [-9.31, 13.23, 37.7], [0.06, 1.17, 37.56], [-10.28, 10.73, 36.87], [-7.27, 13.94, 35.9], [-9.11, 13.68, 35.2], [0.26, 1.62, 35.06], [-10.46, 10.32, 34.92], [3.16, 4.59, 34.22], [-9.29, 13.27, 33.25], [0.46, 2.07, 32.56], [-10.26, 10.78, 32.41], [-8.61, 15.11, 32.27], [1.13, 3.9, 31.61], [0.25, 1.7, 30.57], [-10.12, 11.25, 29.95], [3.14, 4.68, 29.93], [0.99, 3.58, 29.64], [-9.35, 13.15, 28.93], [-10.31, 10.86, 27.99], [3.49, 5.33, 26.81], [1.46, 4.11, 26.88], [-9.47, 12.72, 27.02], [0.34, 1.77, 26.32], [-8.14, 11.62, 43.66], [-6.91, 10.19, 43.2], [-9.19, 8.97, 43.14], [-7.5, 13.39, 42.88], [-6.22, 12.13, 42.11], [-7.1, 9.8, 41.24], [-8.93, 9.55, 40.5], [-4.2, 12.8, 40.31], [-6.42, 11.68, 40.18], [-8.26, 11.39, 39.52], [-9.12, 9.16, 38.54], [-7.87, 7.8, 37.85], [-6.22, 12.13, 37.7], [-8.44, 11.0, 37.56], [-7.19, 9.64, 36.87], [-4.18, 12.85, 35.9], [-6.02, 12.58, 35.2], [-8.24, 11.45, 35.06], [-7.37, 9.23, 34.92], [-9.21, 8.96, 34.22], [-6.2, 12.17, 33.25], [-8.04, 11.9, 32.56], [-7.17, 9.68, 32.41], [-5.52, 14.02, 32.27], [-7.36, 13.73, 31.6], [-8.25, 11.5, 30.62], [-6.96, 10.16, 30.02], [-9.26, 9.02, 29.76], [-7.55, 13.36, 29.66], [-6.31, 11.99, 28.95], [-7.19, 9.68, 28.14], [-9.02, 9.48, 27.5], [-7.12, 13.79, 26.94], [-6.53, 11.49, 27.02], [-8.38, 11.18, 26.53]], "largest_force_eV_per_A": 0.03}, "run_times": ["structure search with the learned potential PET-MAD and D3 (275 atoms): 511 s on 16 vCPUs (Intel Xeon).", "r²SCAN+rVV10 potentials and edges of a bulk crystal in our DFT code, 2 runs (2 to 5 atoms): 4 to 12 s each on 16 vCPUs (AMD EPYC).", "HSE06 band edges of a bulk crystal in our DFT code, 2 runs (2 to 5 atoms): 4 to 6 s each on 16 vCPUs (AMD EPYC).", "r²SCAN+rVV10 relaxation of a slab in our DFT code, 3 runs (100 to 275 atoms): 77 to 952 s each on 16 vCPUs (AMD EPYC, Intel Xeon).", "r²SCAN+rVV10 single point of a slab in our DFT code, 3 runs (100 to 275 atoms): 63 to 332 s each on 16 vCPUs (AMD EPYC, Intel Xeon)."]}